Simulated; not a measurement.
{"what": "One Ar atom of 50 eV hits bare α-quartz SiO₂(0001), closed by siloxane bridges, along the normal, as an ion from a plasma would", "aimed_at": "point 1 of an evenly scattered sequence", "series": "Other records change one of the energy, the projectile, the angle, the aim and the surface.", "method": "Born–Oppenheimer dynamics on r²SCAN forces from plane-wave PAW DFT in VASP, at a cutoff of 400 eV, with the PAW files Si_GW, O_GW_new, H_GW and Ar_GW, the Γ point, Gaussian smearing of 0.08 eV and no dipole correction. Our script moved the atoms by velocity Verlet, with a varying time step. The slab was relaxed in r²SCAN, to forces of 0.03 eV/Å, and starts at rest, with no thermal or zero-point motion. The Ar arrives as a neutral atom with 50 eV far from the surface, and stands for an ion that has been neutralised on its way in. The atoms at the slab's back are on weak springs, with friction and a mass of at least 16 daltons, so that they take up the shock as a deep solid would. Atoms over 4.8 Å to the side of the first contact have a weaker friction, which takes up what would have spread sideways, unless the projectile has touched them or they're off their sites. Spin-polarised states are tried as atoms come loose. They're also tried every 70 steps while a bond is broken. From 290 fs on, up to 32 more trials come every four steps while a recoil of B, C, N, O, S, Se, Mo or W that has been torn from its bonds has no moment, or has come back with a high spin (when a lower one is tried), and up to 20 of them every ten steps while a bond is broken and there's no spin. A torn recoil counts as loose. If a trial's state is lower, and the atom or group that gains the moment is loose, that gets the difference back as motion, having been pulled back by too high a state. Otherwise the difference is lost. Whatever comes clear of the slab is taken out of the cell, and its energy is corrected for the rest of its way by calculating it and the slab apart. The run ends 60 fs after the last atom had 1 eV or was on its way out, or at a limit of time or steps. It goes on for up to 510 fs after the hardest collision while a halogen, or a projectile heavier than He, is driven in and most of the energy is potential, since it may then rebound. This one first stopped at 290 fs, and was continued in case a displaced atom had been slow only at its turning point. If a bond has changed, an atom other than H is over 2 Å from its place, or the slab has gained or lost an atom, it's then relaxed with its back held, which is a sudden quench.", "surface": "The slab was cut from the bulk crystal, with five planes of Si. Its lowest layers are held at the bulk's places, and their cut bonds are capped with OH. Its top was annealed with the learned potential PET-MAD-S 1.6, and r²SCAN+rVV10 then chose among several forms. Its highest filled level lies at its back. The cell is Si₃₅O₇₇H₁₄, over 144 Å², and 7.9 Å thick. Here only 49 atoms count as its back, and the rest are free.", "known_errors": "This is one trajectory, and no yield or mean. The first collision changes smoothly with the aim and the energy, but what leaves and what damage stays can change wholly with a shift of a few tenths of an Å, as a real surface's vibrations would bring. The surface is undamaged, where one under a plasma is soon disordered. The electrons stay in their ground state, so an ion's neutralisation energy and any heating of the electrons are left out. Along the part of its path that lies no more than 1 Å outside the slab, Lindhard and Scharff's formula puts the projectile's loss to them at 3.4 eV (7% of its energy), which is only a rough guide for so slow an atom, and ignores the slab's gap, which should lessen it. The usual cells' sizes and frictions were tested with the learned potential NEP89 and a ZBL repulsion, on 780 impacts of Ar at 25 to 75 eV on 13 surfaces, against cells of about 800 to 1,500 atoms, which for the amorphous ones were wider but no deeper. The projectile's fate was the same in 97%, and the energy that it kept differed by a mean 0.4% of the impact's. Where either cell lost an atom off its top, both lost as many in about 70%. The counts of broken bonds differed by 28% of their mean. This sort of impact hasn't been checked against measurements.", "doubts": ["Some of these results are doubtful; see the notes after them."], "depths": "Depths count down from the host's top, which is the highest atom of its own elements in the slab at rest, outside any loose molecule, and are negative above that. Bonds are judged by distance.", "first_atoms_near_the_line_of_flight_in_r²SCAN": [{"atom": "O", "depth_Å": 0.0, "off_the_line_by_Å": 1.66, "bonded_to": "2 Si", "its_shortest_bond_Å": 1.61, "Bader_charge_e": -1.6}, {"atom": "O", "depth_Å": 0.24, "off_the_line_by_Å": 1.59, "bonded_to": "2 Si", "its_shortest_bond_Å": 1.61, "Bader_charge_e": -1.61}, {"atom": "O", "depth_Å": 2.27, "off_the_line_by_Å": 1.98, "bonded_to": "2 Si", "its_shortest_bond_Å": 1.63, "Bader_charge_e": -1.62}, {"atom": "O", "depth_Å": 3.86, "off_the_line_by_Å": 1.24, "bonded_to": "2 Si", "its_shortest_bond_Å": 1.61, "Bader_charge_e": -1.62}], "outcome_in_r²SCAN": "The Ar is still trapped at the end, and once relaxed lies 1.7 Å beneath the host's top, 2.63 Å from the nearest O. Nothing leaves within 555 fs. Once relaxed, the slab's remaining atoms are within 0.4 Å of their places, and no bond between them is broken or new.", "the_trajectory_in_r²SCAN": {"fs": 555, "steps": 261, "the_projectile's_greatest_depth_Å": 4.46, "its_closest_approaches_Å": {"O": 1.64, "Si": 1.7}, "greatest_kinetic_energy_of_one_of_the_slab's_atoms_eV": {"Si": {"in_the_trajectory": 3.0, "from_a_head-on_collision_of_two_free_atoms": 48.48}, "O": {"in_the_trajectory": 11.71, "from_a_head-on_collision_of_two_free_atoms": 40.84}}, "where_the_energy_is_at_the_end_eV": {"the_motion_of_all_that_left": 0.0, "the_motion_of_all_that_stayed": 5.43, "potential_energy": 6.98, "taken_up_by_friction": 38.68, "lost_by_the_total's_error": -1.09}, "some_steps": {"columns": ["fs", "the projectile's depth, Å", "its kinetic energy, eV", "its nearest atom, Å", "the slab's kinetic energy, eV", "the potential energy, eV"], "rows": [[0.8, -2.87, 50.02, "O 3.32", 0.0, -0.03], [5.0, -2.22, 49.82, "O 2.78", 0.0, 0.15], [9.2, -1.57, 48.5, "O 2.30", 0.01, 1.42], [13.5, -0.92, 43.54, "O 1.95", 0.33, 6.04], [18.2, -0.28, 35.56, "O 1.79", 2.78, 11.57], [23.3, 0.36, 32.81, "O 1.94", 7.01, 10.05], [28.4, 1.0, 34.13, "O 2.34", 8.55, 7.14], [33.5, 1.63, 34.4, "O 2.38", 6.62, 8.79], [44.2, 2.87, 20.38, "O 1.64", 8.82, 20.54], [51.6, 3.43, 10.4, "Si 1.78", 19.07, 20.06], [177.1, 4.46, 0.04, "Si 2.22", 12.37, 21.37], [382.2, 3.81, 0.12, "O 2.39", 7.65, 11.67], [549.8, 4.07, 0.02, "O 2.53", 4.99, 7.6]]}}, "the_hardest_collision": {"about": "The step with the greatest force on the projectile, before anything had left. Its potential energy counts from the slab at rest and the projectile far away, and is a single point in each method on r²SCAN's structures.", "fs": 44.2, "depth_Å": 2.87, "nearest_atom": "O", "distance_Å": 1.64, "r²SCAN_force_eV_per_Å": 26.9, "the_projectile's_kinetic_energy_eV": 20.38, "potential_energy_eV": {"r²SCAN": 20.54, "r²SCAN+rVV10": 20.26, "PBEsol": 19.32, "RPBE": 21.23}, "the_methods'_spread": "1.91 eV, which is 4% of the impact's energy"}, "afterwards": {"about": "The slab was relaxed in r²SCAN to forces of 0.07 eV/Å, which can leave a few tenths of an eV of strain. The lasting energy is that of this slab over the untouched slab's and the free projectile's. The other methods' are single points on r²SCAN's structures.", "lasting_energy_eV (negative is downhill)": {"r²SCAN": 2.16, "r²SCAN+rVV10": 1.96, "PBEsol": 2.07, "RPBE": 3.03}, "methods_on_its_sign": "they agree", "the_projectile's_place": "0.70 0.41 -1.74"}, "starting_structure": {"about": "36 atoms at and beneath the first contact, relaxed in r²SCAN. All places are in Cartesian Å, with x and y from the aim, and z from the host's top. The line of flight crosses x = y = 0 at z = 2.00.", "cell": [[6.439, 11.153, 0.0], [-12.878, 0.0, 0.0], [0.0, 0.0, 21.9]], "r²SCAN_gap_on_these_k-points_eV": 6.5, "atoms": ["O 0.97 -1.35 0.00", "O 0.05 3.43 0.00", "O -3.63 0.24 0.00", "O -1.65 -1.47 -0.06", "O 2.03 1.73 -0.06", "O -2.57 3.32 -0.06", "O 2.95 -3.06 -0.06", "O -1.14 1.10 -0.24", "O 3.46 -0.49 -0.24", "O -0.22 -3.68 -0.24", "O 2.54 4.29 -0.24", "Si 2.42 -1.65 -0.63", "Si 1.50 3.14 -0.63", "Si -1.26 -4.83 -0.63", "Si -0.30 -2.12 -0.64", "Si -2.18 -0.05 -0.64", "Si -1.22 2.66 -0.64", "Si 3.38 1.07 -0.64", "Si -4.90 -0.52 -0.64", "O 2.29 -1.74 -2.25", "O 1.37 3.04 -2.25", "O -2.31 -0.15 -2.25", "O -0.27 -1.96 -2.27", "O -1.19 2.82 -2.27", "O 3.41 1.23 -2.27", "O -4.87 -0.36 -2.27", "Si 1.04 -2.06 -3.23", "Si 0.12 2.72 -3.23", "Si -3.56 -0.46 -3.23", "O 0.11 1.24 -3.86", "O 1.03 -3.54 -3.86", "O -3.57 -1.95 -3.86", "O 1.12 -1.05 -4.49", "O -3.48 0.54 -4.49", "O 0.20 3.73 -4.49", "Si 0.72 0.39 -5.09"]}, "notes_on_the_results": {"doubts": ["The total energy rose by up to 1.13 eV (2% of the impact's energy)."]}, "run_times": ["r²SCAN relaxation in VASP (126 atoms): 1,041 s on 32 vCPUs (AMD EPYC).", "single points of a free atom or molecule in VASP, in several spin states (r²SCAN) (1 atoms): 32 s on 16 vCPUs (AMD EPYC).", "a leg of a r²SCAN trajectory in VASP, 3 runs (127 atoms): 550 to 7,258 s each on 32 vCPUs (AMD EPYC).", "r²SCAN relaxation in VASP, after an impact, 2 runs (127 atoms): 1,439 to 1,709 s each on 32 vCPUs (AMD EPYC, Intel Xeon).", "single points in VASP (r²SCAN, r²SCAN+rVV10, PBEsol, RPBE), 3 runs (126 to 127 atoms): 227 to 243 s each on 32 vCPUs (AMD EPYC, Intel Xeon).", "single points of a free atom or molecule in VASP, in several spin states (r²SCAN, r²SCAN+rVV10, PBEsol, RPBE) (1 atoms): 54 s on 16 vCPUs (AMD EPYC).", "r²SCAN single point in VASP, with Bader's charges by critic2 (126 atoms): 209 s on 32 vCPUs (Intel Xeon)."]}